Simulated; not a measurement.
{"series": "Local modes of Si_Hf(0) across hosts", "what_changes": "the host", "about": "These values are gathered from the members' own records, and the series may have further members that aren't given here. A pair of members is compared in the methods that have both. The methods disagree on it if two put it in opposite orders, each by more than any stated margin, and it's otherwise too close to tell if one is within that margin. Signs are counted likewise. A percentage is null where the mean size is within the margin. Agreement between methods doesn't show that they're right.", "quantities": [{"quantity": "the harmonic wavenumber of the highest local vibrational mode of the defect's light atoms and their neighbours, in cm⁻¹", "methods_and_checks": ["Plane-wave PAW DFT in VASP, by finite displacements, in cells of 64 to 224 sites. Each method relaxes the defect itself, on one fixed lattice. A mode counts as local only outside the host's phonon bands, so a defect with none may still vibrate faster than one whose mode lies in a gap between them. Another method's value is for the mode that is highest in r²SCAN, though it may not be that method's own highest. It's r²SCAN's value times their ratio, which may be from a smaller cell or fewer k-points. A small v is a vacancy. For modes of heavier atoms, r²SCAN passed a check against 45 measured lines in semiconductors, with none in an oxide. It found no mode for one. Its harmonic values of the rest were 2.0% off on average and 9% at worst, and its changes between defects in one host were 8% off, with the right sign in 269 of the 270 that were over 3%. HSE06 was about 2% off, and PBEsol and RPBE 3 to 4% too low."], "members": [{"member": "Hf₀.₅Zr₀.₅O₂ in hafnia's polar orthorhombic form, with Hf and Zr in alternate (001) planes", "note": "In r²SCAN it lies 25% above the host's phonon bands. The light atom with the largest share is Si (44%), which is nearest to O at 1.62 Å and O at 1.63 Å. Its form may be metastable in r²SCAN.", "r²SCAN": 981.0, "HSE06": 987.0, "PBEsol": 951.0, "RPBE": 968.0}, {"member": "hafnon, HfSiO₄", "note": "In r²SCAN it lies in the gap between the host's phonon bands, from 681 to 877 cm⁻¹. It's mostly a motion of the atoms about the light ones. Its form may be metastable in r²SCAN.", "r²SCAN": 845.0, "HSE06": 852.0}, {"member": "monoclinic HfO₂", "note": "In r²SCAN it lies 15% above the host's phonon bands. The light atom with the largest share is Si (17%), which is nearest to O at 1.64 Å and O at 1.66 Å.", "r²SCAN": 941.0, "HSE06": 942.0, "PBEsol": 903.0, "RPBE": 913.0}, {"member": "polar orthorhombic HfO₂", "note": "In r²SCAN no such mode was found."}], "agreement": {"margin": 10.0, "all methods": {"on_each_member's_sign": {"agree": 3, "disagree": 0}, "on_each_pair's_order": {"agree": 3, "disagree": 0}}, "HSE06 against r²SCAN": {"on_each_member's_sign": {"agree": 3, "disagree": 0}, "on_each_pair's_order": {"agree": 3, "disagree": 0}, "mean_difference": 4.67, "mean_absolute_difference_as_percent_of_the_mean_size": 0.5, "mean_absolute_difference_in_changes_between_members_as_percent_of_their_mean_size": 4.4}, "PBEsol against r²SCAN": {"on_each_member's_sign": {"agree": 2, "disagree": 0}, "on_each_pair's_order": {"agree": 1, "disagree": 0}, "mean_difference": -34.0, "mean_absolute_difference_as_percent_of_the_mean_size": 3.5, "mean_absolute_difference_in_changes_between_members_as_percent_of_their_mean_size": 20.0}, "RPBE against r²SCAN": {"on_each_member's_sign": {"agree": 2, "disagree": 0}, "on_each_pair's_order": {"agree": 1, "disagree": 0}, "mean_difference": -20.5, "mean_absolute_difference_as_percent_of_the_mean_size": 2.1, "mean_absolute_difference_in_changes_between_members_as_percent_of_their_mean_size": 37.5}}}]}